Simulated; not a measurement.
{"series": "Core-level shifts of the host's atoms around a guest on a site of N next to Li on a site of Ga in wurtzite GaN", "what_changes": "the guest and the charge, and with them at times the shape or the kind of site", "about": "These values are gathered from the members' own records, and the series may have further members that aren't given here. A pair of members is compared in the methods that have both. The methods disagree on it if two put it in opposite orders, each by more than any stated margin, and it's otherwise too close to tell if one is within that margin. Signs are counted likewise. A percentage is null where the mean size is within the margin. Agreement between methods doesn't show that they're right.", "quantities": [{"quantity": "the Ga 2p shift of the defect's own Ga, or else of the one whose bonds it changes most, or if our count of bonds finds none, of the one within 5.5 Å that has the largest initial-state shift, against its own site in the perfect crystal (or, if it's on none, the mean of the sites), in eV", "methods_and_checks": ["Each is a ΔSCF shift in VASP, with a whole core hole, on r²SCAN's structure in a cell of 156 sites, and is positive for a higher binding energy. A small v is a vacancy. This method missed its lab check: r²SCAN's shifts of hosts' atoms were a mean 56% off those measured for the same bonds at surfaces, at interfaces and in films, mostly too large at charged defects and too small at neutral ones, and its shifts of guests were 89% off. That of Si–H in silicon had the wrong sign, and no metal's line was checked."], "members": [{"member": "As_N–Li_Ga(-2)", "note": "The Ga is on or near a site of its own, 2.3 Å from the nearest part of the defect, and has 3 N at 1.96 Å and 1 As at 2.26 Å.", "r²SCAN": -1.03, "HSE06": -1.05, "PBEsol": -1.0}, {"member": "As_N–Li_Ga(0)", "note": "The Ga is on or near a site of its own, 2.3 Å from the nearest part of the defect, and has 3 N at 1.93 to 1.94 Å and 1 As at 2.34 Å. In r²SCAN an atom of As_N–Li_Ga(0) moved 0.37 Å from the start, which was HSE06's shape, so the two functionals may differ on its structure.", "r²SCAN": -0.09, "HSE06": -0.02, "PBEsol": -0.09}], "agreement": {"margin": 0.1, "all methods": {"on_each_member's_sign": {"agree": 1, "disagree": 0, "too_close_to_tell": 1}, "on_each_pair's_order": {"agree": 1, "disagree": 0}}, "HSE06 against r²SCAN": {"on_each_member's_sign": {"agree": 1, "disagree": 0, "too_close_to_tell": 1}, "on_each_pair's_order": {"agree": 1, "disagree": 0}, "mean_difference": 0.025, "mean_absolute_difference_as_percent_of_the_mean_size": 8.0, "mean_absolute_difference_in_changes_between_members_as_percent_of_their_mean_size": 9.6}, "PBEsol against r²SCAN": {"on_each_member's_sign": {"agree": 1, "disagree": 0, "too_close_to_tell": 1}, "on_each_pair's_order": {"agree": 1, "disagree": 0}, "mean_difference": 0.015, "mean_absolute_difference_as_percent_of_the_mean_size": 2.7, "mean_absolute_difference_in_changes_between_members_as_percent_of_their_mean_size": 3.2}}}]}